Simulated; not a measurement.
{"property": "local vibrational modes of a defect", "host": "monoclinic ZrO₂", "formula": "ZrO2", "defect": "Si on a site of Zr", "symbol": "Si_Zr", "charge": "-1", "space_group_of_the_host": "P2_1/c", "series": ["Local modes of an atom on a site of Zr in monoclinic ZrO₂", "Local modes of Si_Zr in monoclinic ZrO₂, by charge", "Local modes of Si_Zr(-1) across hosts"], "method": "Every value is calculated by DFT, and not measured, in the plane-wave PAW program VASP 6.6.1, and is in the meta-GGA r²SCAN unless it's under another method's name. The cell has 72 sites, on the lattice of r²SCAN in our DFT code, with one mean-value k-point, a cutoff of 500 eV and the PAW files O_GW_new, Si and Zr_sv_GW. Its charge has a uniform background, and its forces no correction for that. Each run began with a rough one in PBEsol, from neutral atoms, whose mismatch in charge can set off a BRMIX warning there. The form and spin that it starts from were the lowest at this charge in HSE06, in a search of many sites, shapes and spins in our DFT code, on an earlier build, in which this charge is stable for some Fermi levels. That leaves out states whose carrier spreads into the host's bands. Such a search misses a lower form in about 4% of cases. r²SCAN relaxed that start, and moved the light atom (Si#1) by ±0.02 Å along three axes. The other force constants began as the perfect supercell's in r²SCAN, with guessed springs for new bonds. Those that a local mode needs were then calculated, by further moves along it, until at least 95% of it lay along calculated moves. That analysis is by our own code. To compare methods, the screened hybrid HSE06 and the GGAs PBEsol and RPBE were each set to relax the defect in that cell, and to move it there along the highest of those modes, up to three (only the highest of a degenerate set), allowing for a small change in their shape. All keep that one lattice. Each method's own would change its values. There is no dispersion term, spin–orbit coupling, temperature or zero-point expansion of the lattice.", "lab_check": "For modes of heavier atoms, r²SCAN passed a check against 45 measured lines in semiconductors, with none in an oxide. It found no mode for one. Its harmonic values of the rest were 2.0% off on average and 9% at worst, and its changes between defects in one host were 8% off, with the right sign in 269 of the 270 that were over 3%. HSE06 was about 2% off, and PBEsol and RPBE 3 to 4% too low. Over both H and heavier atoms, 45 isotope shifts were 4.6% off. Most of the measured lines were read in abstracts, reviews and tables, and no mode in a gap of the host's bands was among them.", "known_error": "In 95 defects in oxides, nitrides and other crystals with wide gaps, a cell of about twice this size changed local modes by 0.5% on average and 2.6% at most, but for one that relaxed otherwise. A 2×2×2 k-mesh changed those of about 120 defects by 0.2% on average and 3% at most. Harder PAW files at 950 eV changed 115 defects' modes by 0.5% on average and 7% at most. Moving every atom changed three defects' by at most 0.2%. A mode near a band's edge can count as local in one cell and not in another, and one can be missed if it's weakly localised, above all in a gap, or if it lies mostly on a displaced neighbour. Under 1,000 cm⁻¹ HSE06's values, which come from its forces, are now and then rough. ", "definitions": "A local mode here lies outside the perfect crystal's phonon bands (over 1% above their top, or in a gap and 2.5% clear of them), and has at least 30% of its kinetic energy on the light atoms and their neighbours. The defect's other atoms may have modes of their own, which are given apart, and only where they were calculated and lie over 2% above the bands. The point group is that of the atoms within about 3 Å of the defect, to 0.05 Å. Modes that it makes degenerate are given as one, at their mean, since the cell's shape and its k-points can split them, and can lower the point group too. Wavenumbers are harmonic unless they're called anharmonic, and are for each element's commonest isotope. Whether a mode shows in infrared absorption or Raman scattering isn't calculated. A light atom's force constants and own wavenumbers are with every other atom held, along its three principal axes, and aren't lines of a spectrum. Its quartiles are those of the wavenumbers among which its kinetic energy along that axis is shared once all atoms move. Inside the host's bands these are rough, since they rest mostly on the perfect crystal's force constants, and are no sharp lines. A small v is a vacancy.", "notes": ["In the search this charge was stable over less than 0.15 eV of Fermi levels in HSE06, so it may not occur in equilibrium."], "structure_in_r²SCAN": {"shape": "One Si lies 0.63 Å from a 7-fold site of Zr, with 3 O at 1.66 to 1.69 Å.", "point_group": "C1", "atoms_Å": {"Si#1": "0.000 0.000 0.000", "O#2": "0.601 -1.279 -0.875", "O#3": "1.207 1.145 0.060", "O#4": "0.217 -0.520 1.596"}, "largest_force_left_eV/Å": 0.009}, "electrons_in_r²SCAN": {"net_spin_μB": 1, "moments_in_the_atoms'_spheres_μB": {"Si#1": 0.34, "O#3": 0.05}, "least_gap_within_one_spin_at_the_k_point_eV": 1.88, "energies_of_other_net_spins_above_it_unrelaxed_eV": {"3 μB": 4.41}}, "top_of_the_host's_phonon_bands_in_r²SCAN": "806 cm⁻¹, from the force constants of a perfect cell of 144 sites. Those lack the long-range field of the longest longitudinal optical waves, which may lie higher, or in a gap. Without that field a gap among the optical bands can also close, and a mode in it then isn't listed.", "local_modes": [{"r²SCAN_wavenumber_cm⁻¹": 868, "degeneracy": 1, "lies": "8% above the host's phonon bands", "motion": "It mainly stretches O#3–Si#1.", "shares_of_its_kinetic_energy": {"O#3": 0.67, "Si#1": 0.17, "O#4": 0.07}, "moves_for_a_longest_of_1": {"Si#1": "-0.27 -0.25 -0.11", "O#3": "0.68 0.73 -0.08", "O#4": "-0.04 -0.15 0.29"}, "changes_of_bonds_with_those_moves": {"Si#1–O#2": -0.11, "Si#1–O#3": 1.36, "Si#1–O#4": 0.37}, "isotopes_in_r²SCAN": [{"change": "³⁰Si in place of ²⁸Si at Si#1", "wavenumber_cm⁻¹": 863, "shift_cm⁻¹": -4.7}, {"change": "¹⁸O in place of ¹⁶O at O#3", "wavenumber_cm⁻¹": 835, "shift_cm⁻¹": -32.6}], "by_method_cm⁻¹": {"r²SCAN": 868, "HSE06": 874, "PBEsol": 818, "RPBE": 828}, "methods'_range_as_%_of_their_mean": 6.7}, {"r²SCAN_wavenumber_cm⁻¹": 845, "degeneracy": 1, "lies": "5% above the host's phonon bands, but so near them that the longest longitudinal optical waves, which the cell lacks, may reach it", "motion": "It mainly stretches O#2–Si#1.", "shares_of_its_kinetic_energy": {"O#2": 0.65, "Si#1": 0.22}, "moves_for_a_longest_of_1": {"Si#1": "-0.13 0.34 0.23", "O#2": "0.36 -0.75 -0.55", "O#3": "0.06 0.07 -0.02", "O#4": "-0.02 -0.06 0.09"}, "changes_of_bonds_with_those_moves": {"Si#1–O#2": 1.43}, "isotopes_in_r²SCAN": [{"change": "³⁰Si in place of ²⁸Si at Si#1", "wavenumber_cm⁻¹": 839, "shift_cm⁻¹": -6.3}, {"change": "¹⁸O in place of ¹⁶O at O#2", "no_value": "It then mixes with other modes, or no longer counts as local."}], "by_method_cm⁻¹": {"r²SCAN": 845, "HSE06": 859, "PBEsol": 796, "RPBE": 794}, "methods'_range_as_%_of_their_mean": 7.8}], "light_atoms_in_r²SCAN": [{"atom": "Si#1", "neighbours_Å": {"O#2": 1.662, "O#3": 1.664, "O#4": 1.692}, "principal_axes": [{"axis": "0.28 0.75 0.59", "force_constant_eV/Å²": 34.0, "own_wavenumber_cm⁻¹": 575, "quartiles_cm⁻¹": [360, 430, 840]}, {"axis": "0.35 0.49 -0.79", "force_constant_eV/Å²": 25.7, "own_wavenumber_cm⁻¹": 500, "quartiles_cm⁻¹": [250, 370, 710]}, {"axis": "0.89 -0.43 0.13", "force_constant_eV/Å²": 20.4, "own_wavenumber_cm⁻¹": 446, "quartiles_cm⁻¹": [230, 380, 500]}]}], "bonds_by_method_Å": {"mean from Si#1 to O#2, O#3 and O#4": {"r²SCAN": 1.673, "HSE06": 1.668, "PBEsol": 1.694, "RPBE": 1.696}}, "host_crystal": {"primitive_cell_Å": ["5.1534 0.0000 -0.0098", "0.0000 5.2249 0.0000", "-0.8617 0.0000 5.2606"], "supercell_matrices": {"72 sites": [[-1, 1, 1], [-1, -1, 1], [1, 0, 2]]}}, "run_times": ["r²SCAN relaxation, force constants and local modes, in VASP, in the small cell (72 atoms): 7,114 s on 16 vCPUs (Intel Xeon).", "HSE06 relaxation and displacements, in VASP, in the small cell (72 atoms): 6,830 s on 32 vCPUs (Intel Xeon).", "PBEsol relaxation and displacements, in VASP, in the small cell (72 atoms): 1,110 s on 16 vCPUs (Intel Xeon).", "RPBE relaxation and displacements, in VASP, in the small cell (72 atoms): 965 s on 16 vCPUs (Intel Xeon).", "r²SCAN single point at another spin, in VASP, in the small cell (72 atoms): 260 s on 16 vCPUs (Intel Xeon)."]}